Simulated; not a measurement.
{"series": "Pairs of C on a site of Si with a defect on a site of Si in 4H-SiC, at the charge -2", "what_changes": "the partner", "about": "These values are gathered from the members' own records, and the series may have further members that aren't given here. A pair of members is compared in the methods that have both. The methods disagree on it if two put it in opposite orders, each by more than any stated margin, and it's otherwise too close to tell if one is within that margin. Signs are counted likewise. A percentage is null where the mean size is within the margin. Agreement between methods doesn't show that they're right.", "quantities": [{"quantity": "the relaxation volume with the Fermi level tied to the valence band's edge, in Å³", "methods_and_checks": ["Plane-wave PAW DFT, from supercells' stresses, with each method on its own lattice. Against measurements, and as a share of their mean size, HSE06 missed the volumes of 12 dopants in Si, Ge, GaAs and diamond by 20% on average, the pressure shifts of 16 levels in Si, Ge, GaAs and InP by 19%, and the traceless dipoles of 6 defects in Si and diamond by 26%, with every clear sign right. Most of those levels' shifts are largely the band's own. No other host was checked, and so no oxide or nitride."], "members": [{"member": "Mg on a site of Si", "HSE06": -2.1, "DD-r²SCAN": -1.8, "r²SCAN": -1.9}, {"member": "a vacancy of Si", "HSE06": -6.1, "DD-r²SCAN": -5.8, "r²SCAN": -6.0}], "agreement": {"margin": 0.7, "all methods": {"on_each_member's_sign": {"agree": 2, "disagree": 0}, "on_each_pair's_order": {"agree": 1, "disagree": 0}}, "DD-r²SCAN against HSE06": {"on_each_member's_sign": {"agree": 2, "disagree": 0}, "on_each_pair's_order": {"agree": 1, "disagree": 0}, "mean_difference": 0.3, "mean_absolute_difference_as_percent_of_the_mean_size": 7.3, "mean_absolute_difference_in_changes_between_members_as_percent_of_their_mean_size": 0.0}, "r²SCAN against HSE06": {"on_each_member's_sign": {"agree": 2, "disagree": 0}, "on_each_pair's_order": {"agree": 1, "disagree": 0}, "mean_difference": 0.15, "mean_absolute_difference_as_percent_of_the_mean_size": 3.7, "mean_absolute_difference_in_changes_between_members_as_percent_of_their_mean_size": 2.5}}}]}